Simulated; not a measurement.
{"series": "Pairs of an interstitial O with a defect on a site of Al in α-Al2O3, at the charge -3", "what_changes": "the partner", "about": "These values are gathered from the members' own records, and the series may have further members that aren't given here. A pair of members is compared in the methods that have both. The methods disagree on it if two put it in opposite orders, each by more than any stated margin, and it's otherwise too close to tell if one is within that margin. Signs are counted likewise. A percentage is null where the mean size is within the margin. Agreement between methods doesn't show that they're right.", "quantities": [{"quantity": "the relaxation volume with the Fermi level tied to the valence band's edge, in Å³", "methods_and_checks": ["Plane-wave PAW DFT, from supercells' stresses, with each method on its own lattice. Against measurements, and as a share of their mean size, HSE06 missed the volumes of 12 dopants in Si, Ge, GaAs and diamond by 20% on average, the pressure shifts of 16 levels in Si, Ge, GaAs and InP by 19%, and the traceless dipoles of 6 defects in Si and diamond by 26%, with every clear sign right. Most of those levels' shifts are largely the band's own. No other host was checked, and so no oxide or nitride."], "members": [{"member": "C on a site of Al", "HSE06": 23.1, "DD-r²SCAN": 22.4, "r²SCAN": 22.9}, {"member": "Ge on a site of Al", "HSE06": 24.9, "DD-r²SCAN": 24.5, "r²SCAN": 25.0}, {"member": "Si on a site of Al", "HSE06": 21.2, "DD-r²SCAN": 20.6, "r²SCAN": 21.3}], "agreement": {"margin": 0.7, "all methods": {"on_each_member's_sign": {"agree": 3, "disagree": 0}, "on_each_pair's_order": {"agree": 3, "disagree": 0}}, "DD-r²SCAN against HSE06": {"on_each_member's_sign": {"agree": 3, "disagree": 0}, "on_each_pair's_order": {"agree": 3, "disagree": 0}, "mean_difference": -0.567, "mean_absolute_difference_as_percent_of_the_mean_size": 2.5, "mean_absolute_difference_in_changes_between_members_as_percent_of_their_mean_size": 8.1}, "r²SCAN against HSE06": {"on_each_member's_sign": {"agree": 3, "disagree": 0}, "on_each_pair's_order": {"agree": 3, "disagree": 0}, "mean_difference": 0.0, "mean_absolute_difference_as_percent_of_the_mean_size": 0.6, "mean_absolute_difference_in_changes_between_members_as_percent_of_their_mean_size": 8.1}}}]}